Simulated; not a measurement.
{"formula": "VSbF10", "space_group": "P-1", "property": "effective masses", "method": {"name": "r²SCAN+rVV10 without spin–orbit coupling or phonons, as the bare bands' conductivity masses, averaged over each edge's carriers at 300 K", "program": "The DFT code and BoltzTraP2 26.3.1"}, "notes": ["A carrier's mass is the harmonic mean over directions.", "The distance to the next band is the least at one k-point, among the states within 0.1 eV of the edge.", "Values are capped at 50 mₑ. A heavier mass is only rough, and the interpolation's noise can make it far too light.", "Coordinates of k are in the reciprocal axes of the conventional cell.", "The remaining notes are on the crystal's structure and ground state.", "The gap of a halide in r²SCAN+rVV10 is typically 25 to 35% too narrow, by our tests."], "caution": "Some of these results are doubtful; see the notes after them.", "values": {"electron_mass_mₑ": 19, "electron_masses_by_direction_mₑ": {"along a": 6.5, "at 11° from [1−1−1]": "over 50", "at 23° from [01−1]": "over 50"}, "electron_density_of_states_mass_mₑ": 22, "effective_density_of_conduction_states_at_300_K_per_cm3": 2.6e+21, "conduction_bottom_at": "Γ", "distance_to_the_next_conduction_band_eV": 0.01, "hole_mass_mₑ": 6.7, "hole_masses_by_direction_mₑ": {"along a": 2.2, "at 10° from the normal to the ac plane": "over 50", "at 6° from the normal to the ab plane": "over 50"}, "hole_density_of_states_mass_mₑ": 20, "effective_density_of_valence_states_at_300_K_per_cm3": 2.2e+21, "valence_top_at": "zone-boundary point k = (0, 0, 0.5)", "distance_to_the_next_valence_band_eV": 0.0}, "structure": {"cell": {"a": 5.493, "b": 7.071, "c": 9.345, "alpha": 84.1, "beta": 73.52, "gamma": 80.49}, "sites": [["V", "2i", 0.1543, 0.3897, 0.2385], ["Sb", "2i", 0.4564, 0.2426, 0.6972], ["F", "2i", -0.0107, 0.2687, 0.162], ["F", "2i", 0.0909, 0.2804, 0.4141], ["F", "2i", 0.1622, 0.5928, 0.1208], ["F", "2i", 0.2202, 0.0709, 0.7391], ["F", "2i", 0.1941, 0.4514, 0.6556], ["F", "2i", 0.276, 0.9357, 0.2644], ["F", "2i", 0.3155, 0.5578, 0.3474], ["F", "2i", 0.3511, 0.3269, 0.892], ["F", "2i", 0.455, 0.2809, 0.1666], ["F", "2i", 0.4407, 0.7886, 0.5079]], "relaxed_in": "r²SCAN+rVV10", "starting_structure": "a guess, made by putting other elements into another crystal's structure, and relaxing or resizing it with learned potentials"}, "ground_state": {"method": "r²SCAN+rVV10", "program": "dft", "energy_above_hull_meV_per_atom": 0, "magnetic_order": "none"}, "notes_on_the_results": {"notes": ["Electrons, whose edge lies at Γ: 6.48 mₑ along a, 1600 at 11° from [1−1−1] and 21000 at 23° from [01−1], with a harmonic mean of 19.3. Their density-of-states mass, with all bands and valleys, is 21.9 mₑ. At the edge's own wavevector, the next band lies 0.02 eV higher. Among the states within 0.1 eV of the edge, that vertical distance falls to about 0.01 eV.", "The valence band comes within 0.02 eV of its top at Γ too.", "Holes, whose edge lies at the zone-boundary point k = (0, 0, 0.5): 2.24 mₑ along a, 410 at 10° from the normal to the ac plane and 940 at 6° from the normal to the ab plane, with a harmonic mean of 6.68. Their band comes within 0.02 eV of that edge at Γ, where the gap counts as direct. Their density-of-states mass, with all bands and valleys, is 19.5 mₑ. Two bands meet at the edge.", "The remaining notes are on the crystal's structure and ground state.", "The crystal's relaxation moved far from the starting structure."], "on_the_method": {"known_error": "We have no test on bands as narrow as its electrons' and holes', whose masses depend strongly on the functional, and whose real carriers often hop as small polarons."}}, "run_times": {"this_property": ["r²SCAN+rVV10 single point with band energies, 6 runs (24 atoms, 32 k-points): from 7 s (bands at 1 k-point) to 38 s (bands at 320 k-points) on 16 vCPUs (AMD EPYC), summing to 2.2 min.", "BoltzTraP2, band interpolation and Boltzmann transport (24 atoms, 13 bands, 436 irreducible k-points): 11 s on 4 vCPUs (AMD EPYC).", "Together these used 36 vCPU-minutes."]}}